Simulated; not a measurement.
{"series": "Adsorption of the chlorosilanes on a free monolayer of WS₂, beyond DFT", "what_changes": "the number of Cl", "about": "These values are gathered from the members' own records, and the series may have further members that aren't given here. A pair of members is compared in the methods that have both. The methods disagree on it if two put it in opposite orders, each by more than any stated margin, and it's otherwise too close to tell if one is within that margin. Signs are counted likewise. A percentage is null where the mean size is within the margin. Agreement between methods doesn't show that they're right.", "quantities": [{"quantity": "adsorption energy, in eV", "methods_and_checks": ["Plane-wave PAW DFT, with one adsorbate in a periodic slab's cell. A learned potential proposed the poses, r²SCAN+rVV10 relaxed the best, and the other functionals took its lowest structure, which they relaxed again on metals and left as it was elsewhere, so another form may be lower in them. Each value is for the lowest structure found in which the adsorbate stays whole, counted from the clean slab and the free adsorbate, and is negative for binding. A member that reacted in every start, or in effect in its lowest structure, is missing. Reactions weren't searched for and no barrier was calculated, so a member with no remark on a lower product may be only metastable too. Members can also differ in their cell, as each one's coverage shows, and unlike surfaces in their slab's thickness and in how fully they're ended. The methods beyond DFT are single points on r²SCAN+rVV10's structures. The RPA takes the whole slab and PBEsol's orbitals, and rSE adds renormalised single excitations. A CCSD(T)-corrected value is RPA+rSE's on the slab, or failing that r²SCAN+rVV10's, plus CCSD(T)'s difference from it on a capped cluster."], "members": [{"member": "SiH4", "note": "0.7 per nm²; no bond to the surface; in r²SCAN+rVV10 its class is unchecked against measurements; in RPA+rSE its class is unchecked against measurements", "RPA+rSE": -0.18, "RPA": -0.15, "r²SCAN+rVV10": -0.18, "rev-vdW-DF2": -0.19, "RPBE-D3": -0.22, "HSE06-D3": -0.32, "ωB97M-V": -0.23}, {"member": "SiCl4", "note": "0.7 per nm²; no bond to the surface; in r²SCAN+rVV10 its class is unchecked against measurements; in RPA+rSE its class is unchecked against measurements", "RPA+rSE": -0.38, "RPA": -0.34, "r²SCAN+rVV10": -0.38, "rev-vdW-DF2": -0.37, "RPBE-D3": -0.44, "HSE06-D3": -0.65, "ωB97M-V": -0.48}], "agreement": {"margin": 0.05, "all methods": {"on_each_member's_sign": {"agree": 2, "disagree": 0}, "on_each_pair's_order": {"agree": 1, "disagree": 0}}, "RPA against RPA+rSE": {"on_each_member's_sign": {"agree": 2, "disagree": 0}, "on_each_pair's_order": {"agree": 1, "disagree": 0}, "mean_difference": 0.035, "mean_absolute_difference_as_percent_of_the_mean_size": 12.5, "mean_absolute_difference_in_changes_between_members_as_percent_of_their_mean_size": 5.0}, "r²SCAN+rVV10 against RPA+rSE": {"on_each_member's_sign": {"agree": 2, "disagree": 0}, "on_each_pair's_order": {"agree": 1, "disagree": 0}, "mean_difference": 0.0, "mean_absolute_difference_as_percent_of_the_mean_size": 0.0, "mean_absolute_difference_in_changes_between_members_as_percent_of_their_mean_size": 0.0}, "rev-vdW-DF2 against RPA+rSE": {"on_each_member's_sign": {"agree": 2, "disagree": 0}, "on_each_pair's_order": {"agree": 1, "disagree": 0}, "mean_difference": 0.0, "mean_absolute_difference_as_percent_of_the_mean_size": 3.6, "mean_absolute_difference_in_changes_between_members_as_percent_of_their_mean_size": 10.0}, "RPBE-D3 against RPA+rSE": {"on_each_member's_sign": {"agree": 2, "disagree": 0}, "on_each_pair's_order": {"agree": 1, "disagree": 0}, "mean_difference": -0.05, "mean_absolute_difference_as_percent_of_the_mean_size": 17.9, "mean_absolute_difference_in_changes_between_members_as_percent_of_their_mean_size": 10.0}, "HSE06-D3 against RPA+rSE": {"on_each_member's_sign": {"agree": 2, "disagree": 0}, "on_each_pair's_order": {"agree": 1, "disagree": 0}, "mean_difference": -0.205, "mean_absolute_difference_as_percent_of_the_mean_size": 73.2, "mean_absolute_difference_in_changes_between_members_as_percent_of_their_mean_size": 65.0}, "ωB97M-V against RPA+rSE": {"on_each_member's_sign": {"agree": 2, "disagree": 0}, "on_each_pair's_order": {"agree": 1, "disagree": 0}, "mean_difference": -0.075, "mean_absolute_difference_as_percent_of_the_mean_size": 26.8, "mean_absolute_difference_in_changes_between_members_as_percent_of_their_mean_size": 25.0}}}]}